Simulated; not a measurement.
{"property": "segregation of a dopant, solute or vacancy to a planar fault", "host": "NiAl", "host_structure": "B2", "fault": "antiphase boundary on (1 1 2), with a shift of 1/2[1 1 -1]", "guest": "Nb on a site of Al", "series": ["Guests on sites of Al at the antiphase boundary on (1 1 2), with a shift of 1/2[1 1 -1] in B2 NiAl"], "definition": "A segregation energy is that of the cell with the guest at a site, less that with it at the reference, 12.3 Å from the fault's middle. A negative one means that the fault binds the guest.", "method": "r²SCAN, with plane waves and PAW, in a fixed periodic cell of 168 sites, in which the faults lie 25 Å apart and the guest 8.1 Å from its images. The learned potential PET-MAD, which knows no charge, relaxed 15 starts, with the guest or its neighbours pushed off each site. r²SCAN relaxed every atom, from each ideal site, keeping each start's symmetry. The plane waves faded out smoothly about a cutoff of 480 eV, with Gaussian smearing of 0.2 eV, and energies are taken to zero width. It was relaxed on 3×3×1 k-points, and its energy is on 9×7×2. The DFT code's search for lower electronic states ran on each final structure, on the coarser mesh, and included magnetic ones. PBEsol and RPBE repeated the main sites as single points on r²SCAN's structures, at 360 and 360 eV. The structures were scaled by 0.999 for PBEsol and 1.018 for RPBE, which brings the pure host to that functional's own volume. There is no spin–orbit coupling, and no vibration or temperature. Neighbours are listed out to 3.03 Å, or to 1.22 times the nearest one's distance if that is more.", "known_errors": "These segregation energies haven't been checked against measurements. Wider or longer cells, or denser k-meshes, moved the energies of ten substitutional solutes in nonmagnetic elemental metals by 0.005 eV (5%) on average, and at most by 0.02. Larger cells weren't tried in compounds. A search with three times the starts and no symmetry changed one of 13 cases drawn at random, none of them an interstitial, by over 0.01 eV. That was Ni in TiN, by 0.06, which can leave its site in several directions. A metal's expansion is an estimate, corrected by the finer mesh's stress and a guessed stiffness, and can differ by 0.05 Å from its relaxed structure's.", "segregation_energy_on_the_site_nearest_the_fault's_middle_eV": {"r2SCAN": -0.454, "PBEsol": -0.447, "RPBE": -0.421}, "agreement": "The methods agree on the sign. They span 0.033, or 7% of their mean size.", "sites": [{"height_ang": -0.64, "segregation_energy_eV": {"r2SCAN": -0.454, "PBEsol": -0.447, "RPBE": -0.421}, "r2SCAN": {"without_the_guest": {"neighbours_ang": "2 Ni at 2.422, 1 Ni at 2.462, 1 Ni at 2.471, 1 Ni at 2.496, 1 Al at 2.655, 2 Al at 2.712, 2 Ni at 2.738, 1 Al at 2.740, 2 Al at 3.000", "bader_charge_e": 1.58}, "neighbours_ang": "1 Ni at 2.478, 2 Ni at 2.500, 1 Ni at 2.542, 1 Ni at 2.549, 1 Al at 2.654, 2 Al at 2.730, 1 Ni at 2.735, 1 Ni at 2.740, 1 Al at 2.894, 2 Al at 2.993, 1 Ni at 3.022", "move_off_the_site_ang": 0.11, "bader_charge_e": 0.78, "segregation_on_the_coarser_mesh_eV": -0.46}}, {"height_ang": -1.78, "segregation_energy_eV": {"r2SCAN": -0.388, "PBEsol": -0.376, "RPBE": -0.344}, "r2SCAN": {"without_the_guest": {"neighbours_ang": "1 Ni at 2.448, 3 Ni at 2.457, 2 Ni at 2.483, 1 Ni at 2.513, 1 Al at 2.655, 2 Al at 2.797, 1 Al at 2.883, 1 Ni at 2.982, 2 Al at 3.000", "bader_charge_e": 1.8}, "neighbours_ang": "2 Ni at 2.494, 1 Ni at 2.516, 1 Ni at 2.522, 1 Ni at 2.539, 2 Ni at 2.561, 1 Al at 2.655, 1 Ni at 2.835, 2 Al at 2.885, 2 Al at 2.974, 1 Al at 3.011", "move_off_the_site_ang": 0.13, "bader_charge_e": 0.93, "segregation_on_the_coarser_mesh_eV": -0.402}}, {"height_ang": -2.92, "segregation_energy_eV": {"r2SCAN": -0.064}, "r2SCAN": {"without_the_guest": {"neighbours_ang": "1 Ni at 2.468, 4 Ni at 2.478, 2 Ni at 2.495, 1 Ni at 2.602, 1 Al at 2.740, 2 Al at 2.797, 1 Al at 2.849, 2 Al at 2.888", "bader_charge_e": 1.93}, "neighbours_ang": "2 Ni at 2.489, 1 Ni at 2.503, 1 Ni at 2.511, 2 Ni at 2.517, 1 Ni at 2.528, 1 Ni at 2.574, 1 Al at 2.815, 2 Al at 2.846, 1 Al at 2.909, 2 Al at 2.922", "move_off_the_site_ang": 0.02, "segregation_on_the_coarser_mesh_eV": -0.062}}, {"height_ang": -11.12, "segregation_energy_eV": {"r2SCAN": 0.004}, "r2SCAN": {"without_the_guest": {"neighbours_ang": "8 Ni at 2.481, 6 Al at 2.863", "bader_charge_e": 1.94}, "neighbours_ang": "2 Ni at 2.503, 4 Ni at 2.510, 2 Ni at 2.513, 4 Al at 2.899, 1 Al at 2.911, 1 Al at 2.916", "move_off_the_site_ang": 0.01, "bader_charge_e": 1.11, "segregation_on_the_coarser_mesh_eV": 0.002}}, {"height_ang": -12.29, "role": "the reference", "stands_at_eV": 0.0, "r2SCAN": {"without_the_guest": {"neighbours_ang": "8 Ni at 2.481, 6 Al at 2.863", "bader_charge_e": 1.94}, "neighbours_ang": "2 Ni at 2.504, 6 Ni at 2.512, 4 Al at 2.899, 2 Al at 2.914", "move_off_the_site_ang": 0.0, "bader_charge_e": 1.11}}], "relaxation_volume_at_the_reference_from_the_cell's_pressure_r2SCAN_ang3": 7.1, "clean_fault_r2SCAN": {"energy_mJ_per_m2": 826, "expansion_along_the_normal_ang": 0.14, "volume_for_each_site_ang3": 11.81}, "perfect_crystal_r2SCAN": {"space_group": "Pm-3m (221)", "unstrained_cell_to_which_the_indices_refer": {"a_ang": 2.864, "b_ang": 2.864, "c_ang": 2.864, "alpha": 90.0, "beta": 90.0, "gamma": 90.0}, "bulk_modulus_at_fixed_shape_and_sites_GPa": 176}, "structures_r2SCAN": {"about": "The atoms are those nearest the guest, in Å from it, with z along the fault's normal.", "cell_ang": [[8.1, 0.0, 0.0], [0.0, 9.921, 0.0], [-2.025, -2.5, 24.695]], "at_a_height_of_-0.64_ang": ["Nb 0.000 0.000 0.000", "Ni 0.004 2.478 0.029", "Ni 2.016 -0.704 -1.299", "Ni -2.020 -0.703 -1.296", "Ni -0.001 0.900 -2.377", "Ni 0.000 -2.549 0.012", "Al -0.002 -0.765 2.541", "Al -2.088 1.138 1.339", "Al 2.087 1.144 1.339", "Ni 2.045 -1.367 1.195", "Ni -2.049 -1.372 1.195", "Al -0.002 -1.586 -2.420", "Al 2.031 1.818 -1.236", "Al -2.031 1.820 -1.234", "Ni -0.001 1.731 2.477", "Al 2.023 -3.142 -1.271", "Al -2.025 -3.141 -1.270", "Ni -0.001 -3.202 2.468", "Al 4.048 -0.054 -0.127", "Al -2.026 0.112 -3.583", "Al 2.024 0.112 -3.584", "Ni 2.036 0.160 3.599", "Al -0.001 3.378 -2.394", "Ni -2.040 0.158 3.600", "Ni -2.020 3.618 1.182", "Ni 2.021 3.623 1.183", "Al 2.031 -3.843 1.301", "Al -2.032 -3.846 1.302"], "at_the_reference": ["Nb 0.000 0.000 0.000", "Ni 0.000 2.504 0.001", "Ni 0.000 -2.504 -0.001", "Ni -2.041 0.840 1.196", "Ni 2.041 -0.840 -1.196", "Ni -0.001 0.827 -2.372", "Ni -2.043 -0.842 -1.195", "Ni 2.043 0.842 1.195", "Ni 0.001 -0.827 2.372", "Al -2.051 -1.669 1.188", "Al -2.052 1.668 -1.187", "Al 2.052 -1.668 1.187", "Al 2.051 1.669 -1.188", "Al -0.001 -1.683 -2.379", "Al 0.001 1.683 2.379", "Al 0.000 3.297 -2.350", "Al 0.000 -3.297 2.350", "Al 4.050 0.000 0.000", "Al -2.024 3.312 1.177", "Al 2.024 -3.312 -1.177", "Al -2.025 -3.313 -1.177", "Al 2.025 3.313 1.177", "Al -2.024 0.011 3.528", "Al 2.024 -0.011 -3.528", "Al -2.025 -0.011 -3.528", "Al 2.025 0.011 3.528"]}, "run_times": ["r²SCAN relaxation of the perfect crystal, in the DFT code (2 atoms): 16 s on 8 vCPUs (AMD EPYC).", "a search of a boundary's structures on the learned potential PET-MAD (42 atoms): 54 s on 16 vCPUs (AMD EPYC).", "r²SCAN relaxation of a fault, with single points of it and of the perfect crystal, in the DFT code (42 atoms): 952 s on 16 vCPUs (AMD EPYC).", "a search of a guest's sites and forms on the learned potential PET-MAD (168 atoms): 73 s on 16 vCPUs (AMD EPYC).", "r²SCAN runs of the wide cell without a guest, in the DFT code, 2 runs (168 atoms): 276 to 805 s each on 16 vCPUs (AMD EPYC 9R45, Intel Xeon 6975P-C).", "r²SCAN relaxation and single point of a guest at one site, in the DFT code, 5 runs (168 atoms): 1,546 to 2,086 s each on 32 vCPUs (AMD EPYC 9755, Intel Xeon).", "PBEsol search for the perfect crystal's volume, in the DFT code (2 atoms): 5 s on 8 vCPUs (AMD EPYC).", "PBEsol single points on r²SCAN's structures, in the DFT code, 3 runs (168 atoms): 707 to 1,832 s each on 16 vCPUs (AMD EPYC 9755, Intel Xeon 6975P-C, Intel Xeon Platinum 8488C).", "RPBE search for the perfect crystal's volume, in the DFT code (2 atoms): 7 s on 8 vCPUs (AMD EPYC).", "RPBE single points on r²SCAN's structures, in the DFT code (168 atoms): 755 s on 16 vCPUs (Intel Xeon 6975P-C).", "RPBE single points on r²SCAN's structures, in the DFT code, 2 runs (168 atoms): 747 to 780 s each on 32 vCPUs (AMD EPYC 9755)."]}